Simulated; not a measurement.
{"formula": "Sr2Ni4Ga3Si", "space_group": "P-4m2", "property": "orbital make-up of the electronic states", "method": {"name": "r²SCAN, with Löwdin's projections of the states", "program": "our DFT code", "known_error": "In our tests on 61 crystals, our DFT code and VASP agreed within 0.05 eV on a centre and 1 point on a share nine times in ten, but another choice of orbitals often changes a share by 10 to 60% of itself, and typically moves a centre by 0.1 eV, or by 0.3 for an early metal's d and 0.7 for a metal's p."}, "notes": ["Our DFT code projects the states on free atoms' orbitals, made orthogonal by Löwdin's method, and our own script averages over energy, so counts and shares are approximate.", "A shell's centre is the mean energy of the middle 80% of its filled states, over all its element's atoms, and its marks are the means around their 10% and 90% points. Its count includes its share of the bonds, so a formally empty shell has one too.", "Energies are from the Fermi level, and states are counted down to −12 eV, or −17 for Ga 4s, Ga 4p and Si 3p. A shell may have gaps between its marks, so its centre is a mean and needn't be a level. Weight in a distant band can pull a mark far out, and the centre too.", "Densities of states are of both spins, and are converged to about 5%, except beside narrow peaks and in dips. Those at the Fermi level are averaged over about 0.1 eV, so beside a steep edge they take in its tail.", "The rest of the states lies in shells that aren't named, such as most elements' outer s, or in no orbital, as between the atoms. Most metals' empty p shells aren't projected on, so their neighbours' counts and shares take in part of that weight.", "The empty d shell of Sr is projected on for the shares, and not for the counts.", "The d shell of Sr is wide enough to take in part of the neighbours' states, so its weight at the Fermi level can be too high."], "structure": {"cell": {"a": 4.212, "c": 9.738}, "sites": [["Sr", "2g", 0, 0.5, 0.2471], ["Ni", "1a", 0, 0, 0], ["Ni", "1b", 0.5, 0.5, 0], ["Ni", "2g", 0, 0.5, 0.6176], ["Ga", "1c", 0.5, 0.5, 0.5], ["Ga", "2g", 0, 0.5, 0.8817], ["Si", "1d", 0, 0, 0.5]], "relaxed_in": "r²SCAN", "starting_structure": "a guess, made by putting other elements into a known structure and scaling its cell"}, "values": {"filled_shells": {"Ni 3d": {"electrons_per_atom": 8.9, "centre_eV": -1.83, "lower_mark_eV": -2.9, "upper_mark_eV": -1.0}, "Ga 4s": {"electrons_per_atom": 1.4, "centre_eV": -6.52, "lower_mark_eV": -8.4, "upper_mark_eV": -2.5}, "Ga 4p": {"electrons_per_atom": 2.5, "centre_eV": -2.61, "lower_mark_eV": -5.6, "upper_mark_eV": -0.5}, "Si 3p": {"electrons_per_atom": 3.1, "centre_eV": -3.02, "lower_mark_eV": -6.3, "upper_mark_eV": -0.5}}, "states_at_the_fermi_level_per_eV_per_atom": 0.59, "mean_states_per_eV_per_atom_in_ranges_from_the_fermi_level": {"−1.5 to 0 eV": 0.89, "−0.3 to 0 eV": 0.69, "0 to 0.3 eV": 0.56, "0 to 1.5 eV": 0.46}, "shares_at_the_fermi_level_percent": {"Ni 3d": 43, "Ga 4p": 23, "Sr 4d": 14, "Si 3p": 9, "Ga 4s": 3, "the rest": 7}, "states_at_the_fermi_level_per_eV_per_atom_of_its_element": {"Sr 4d": 0.42, "Ni 3d": 0.64, "Ga 4s": 0.061, "Ga 4p": 0.45, "Si 3p": 0.54}}, "ground_state": {"method": "r²SCAN", "program": "our DFT code", "energy_above_hull_meV_per_atom": 104, "magnetic_order": "none"}, "notes_on_the_results": {"notes": ["Within 1.5 eV of the Fermi level the density of states, per eV and atom and averaged over about 0.1 eV, is highest (3.42) at the lower end of that range. Within 1.5 eV of the Fermi level it is lowest (0.35) at +1.40 eV."]}, "run_times": {"this_property": ["Our DFT code, r²SCAN single point with density of states, 2 runs (10 atoms, 324 k-points, 1,792-point k-mesh for the density of states): 57 to 58 s each on 16 vCPUs (Intel Xeon).", "Of these, the runs added for the analysis of the shells (methods run: r²SCAN) used 15 vCPU-minutes.", "Of these, the runs added for the analysis of the Fermi level (methods run: r²SCAN) used 15 vCPU-minutes.", "A calculation may also rest on runs that weren't added for it."]}}